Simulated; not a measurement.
{"formula": "Ca5In2N4", "space_group": "Cmce", "property": "Bader charges", "method": {"name": "r²SCAN, with Bader's analysis of the density", "program": "our DFT code", "known_error": "In our tests on over 100 crystals, our DFT code's and VASP's mean charges of an element differed by 0.01 e in the median, and by about 0.3 e at most, in perchlorates, where our DFT code's match a calculation with all the electrons."}, "notes": ["Sites are numbered by element in the order of the structure's list, and are given only where an element's atoms differ by 0.05 e or more.", "A Bader charge is not an oxidation state: in a salt it's usually smaller, and in an alloy it also counts how the atoms share the space.", "Our own script averages the atoms' charges, and gives any maximum of the density on a bond between two like atoms of a non-metal or metalloid to those atoms.", "Electrons between the atoms, as in an electride, count as an atom's unless the density has a maximum there."], "values": {"mean_charges_e": {"Ca": 1.39, "In": 0.33, "N": -1.87}, "charges_of_unlike_sites_e": {"Ca1": 1.26, "Ca2": 1.43, "Ca3": 1.41}, "mean_basin_volumes_Å3": {"Ca": 14.9, "In": 25.4, "N": 19.9}, "electrons_outside_the_atoms_per_formula_unit": null}, "structure": {"cell": {"a": 4.876, "b": 11.561, "c": 14.76}, "sites": [["Ca", "4a", 0, 0, 0], ["Ca", "8f", 0, 0.1263, 0.326], ["Ca", "8f", 0, 0.2309, 0.5753], ["In", "8f", 0, 0.0919, 0.8043], ["N", "8f", 0, 0.0913, 0.1543], ["N", "8f", 0, 0.1944, 0.926]], "relaxed_in": "r²SCAN", "starting_structure": "a guess, made by putting other elements into another crystal's structure, and relaxing or resizing it with learned potentials"}, "ground_state": {"method": "r²SCAN", "program": "our DFT code", "energy_above_hull_meV_per_atom": 8, "magnetic_order": "antiferromagnetic", "kind_of_order_is_decided_in_this_method": false}, "notes_on_the_results": {"notes": ["The density has maxima away from the nuclei, whose electrons belong to no atom.", "Some maxima of the density away from the nuclei are so faint that a small change of the density could remove them, so we give no value for the electrons outside the atoms. Summed over a formula unit's atoms, the charges equal the number of those electrons, so the mean charges share that doubt.", "The remaining notes are on the crystal's structure and ground state.", "The magnetic order is undecided, since the lowest states are too close to rank with confidence. Each spin is spread over several atoms or lies between them. The spin density's absolute value adds up to 0.56 μB per formula unit, and the moments within atomic spheres, without their signs, to 0.11. The state that counts as parallel spins has a net moment of 0.58 μB per formula unit. DFT often gives a metal weak moments that the real one lacks, so this one's may not be real.", "Another opposed order of its spins, which wasn't relaxed, may lie as low, and would have somewhat different moments and bands."]}, "run_times": {"this_property": ["Our DFT code, r²SCAN single point with Bader charges (44 atoms, 120 k-points, spin-polarised): 5.2 min on 16 vCPUs (Intel Xeon)."]}}